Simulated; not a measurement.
{"formula": "Pt2As2O7", "space_group": "Fd-3m", "property": "orbital make-up of the electronic states", "method": {"name": "r²SCAN, with Löwdin's projections of the states", "program": "our DFT code", "known_error": "In our tests on 61 crystals, our DFT code and VASP agreed within 0.05 eV on a centre and 1 point on a share nine times in ten, but another choice of orbitals often changes a share by 10 to 60% of itself, and typically moves a centre by 0.1 eV, or by 0.3 for an early metal's d and 0.7 for a metal's p."}, "notes": ["Our DFT code projects the states on free atoms' orbitals, made orthogonal by Löwdin's method, and our own script averages over energy, so counts and shares are approximate.", "A shell's centre is the mean energy of the middle 80% of its filled states, over all its element's atoms, and its marks are the means around their 10% and 90% points. Its count includes its share of the bonds, so a formally empty shell has one too.", "What a shell has below the lowest energy that is counted, as in the 2s bands of N, O and F, is left out, so its count can be short.", "Energies are from the valence-band top, and states are counted down to −12 eV, or −17 for As 4s. A shell may have gaps between its marks, so its centre is a mean and needn't be a level. Weight in a distant band can pull a mark far out, and the centre too.", "The shares of the highest filled and the lowest empty state are means over any states that are degenerate with them. Those within 0.3 eV can differ, since a flatter band nearby can outweigh that state.", "The rest of the states lies in shells that aren't named, such as most elements' outer s, or in no orbital, as between the atoms. Most metals' empty p shells aren't projected on, so their neighbours' counts and shares take in part of that weight.", "These states are calculated without spin–orbit coupling, which would split Pt 5d.", "The remaining notes are on the crystal's structure and ground state.", "In our tests on compounds of Rh, Ir, Pd, Pt or Au with oxygen or a halogen, the gap in r²SCAN was typically 30 to 50% narrower than HSE06's, which may itself be too wide.", "With spin–orbit coupling a gap in r²SCAN is usually too narrow, so it needn't be nearer the real one than the gap without."], "values": {"filled_shells": {"Pt 5d": {"electrons_per_atom": 7.6, "centre_eV": -4.73, "lower_mark_eV": -8.3, "upper_mark_eV": -1.7}, "As 4s": {"electrons_per_atom": 1.8, "centre_eV": -9.4, "lower_mark_eV": -11.6, "upper_mark_eV": -1.3}, "As 4p": {"electrons_per_atom": 1.6, "centre_eV": -5.11, "lower_mark_eV": -7.8, "upper_mark_eV": -2.2}, "O 2p": {"electrons_per_atom": 4.8, "centre_eV": -4.76, "lower_mark_eV": -8.3, "upper_mark_eV": -1.8}}, "shares_within_0.3_eV_of_the_valence_band_top_percent": {"O 2p": 52, "Pt 5d": 31, "As 4s": 9, "As 4p": 3, "the rest": 4}, "shares_within_0.3_eV_of_the_conduction_band_bottom_percent": {"Pt 5d": 36, "O 2p": 27, "As 4p": 21, "As 4s": 1, "the rest": 15}, "shares_of_the_highest_filled_state_percent": {"O 2p": 55, "Pt 5d": 32, "As 4s": 9, "the rest": 4}, "shares_of_the_lowest_empty_state_percent": {"As 4p": 29, "Pt 5d": 27, "O 2p": 26, "As 4s": 4, "the rest": 14}}, "structure": {"origin_choice": 2, "cell": {"a": 9.995}, "sites": [["Pt", "16c", 0, 0, 0], ["As", "16d", 0.5, 0.5, 0.5], ["O", "8b", 0.375, 0.375, 0.375], ["O", "48f", 0.3411, 0.125, 0.125]], "relaxed_in": "r²SCAN", "starting_structure": "a guess, made by putting other elements into another crystal's structure, and relaxing or resizing it with learned potentials"}, "ground_state": {"method": "r²SCAN", "program": "our DFT code", "energy_above_hull_meV_per_atom": 286, "magnetic_order": "none"}, "run_times": {"this_property": ["Our DFT code, r²SCAN single point with density of states (22 atoms, 5×5×5 k-mesh, 10×10×10 k-mesh for the density of states): 20 s on 16 vCPUs (AMD EPYC)."]}}